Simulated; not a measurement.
{"formula": "Cm3P2S", "space_group": "Immm", "property": "orbital make-up of the electronic states", "method": {"name": "r²SCAN, with Löwdin's projections of the states", "program": "our DFT code", "known_error": "In our tests on 61 crystals, our DFT code and VASP agreed within 0.05 eV on a centre and 1 point on a share nine times in ten, but another choice of orbitals often changes a share by 10 to 60% of itself, and typically moves a centre by 0.1 eV, or by 0.3 for an early metal's d and 0.7 for a metal's p."}, "notes": ["Our DFT code projects the states on free atoms' orbitals, made orthogonal by Löwdin's method, and our own script averages over energy, so counts and shares are approximate.", "A shell's centre is the mean energy of the middle 80% of its filled states, over all its element's atoms, and its marks are the means around their 10% and 90% points. Its count includes its share of the bonds, so a formally empty shell has one too.", "Energies are from the Fermi level, and states are counted down to −12 eV, or −17 for Cm 6d, P 3p and S 3p. A shell may have gaps between its marks, so its centre is a mean and needn't be a level. Weight in a distant band can pull a mark far out, and the centre too.", "In reality the 5f states of Cm are much changed by spin–orbit coupling and by correlation, which are left out, so their figures are only a rough guide.", "Densities of states are of both spins, and are converged to about 5%, except beside narrow peaks and in dips. Those at the Fermi level are averaged over about 0.1 eV, so beside a steep edge they take in its tail.", "The rest of the states lies in shells that aren't named, such as most elements' outer s, or in no orbital, as between the atoms. Most metals' empty p shells aren't projected on, so their neighbours' counts and shares take in part of that weight.", "The d shell of Cm is wide enough to take in part of the neighbours' states, so its weight in the filled states and at the Fermi level can be too high.", "The remaining notes are on the crystal's structure and ground state.", "Nearly all the compounds of Cm from which the hull is built are copies of like elements' compounds, so a missing competing phase is likelier than usual.", "r²SCAN can choose the wrong magnetic order in a metal."], "values": {"filled_shells": {"Cm 6d": {"electrons_per_atom": 2.1, "centre_eV": null, "lower_mark_eV": null, "upper_mark_eV": -1.1}, "Cm 5f": {"electrons_per_atom": 7.1, "centre_eV": -3.82, "lower_mark_eV": -4.2, "upper_mark_eV": -3.3}, "P 3p": {"electrons_per_atom": 3.7, "centre_eV": -2.95, "lower_mark_eV": -4.5, "upper_mark_eV": -1.9}, "S 3p": {"electrons_per_atom": 4.5, "centre_eV": -4.71, "lower_mark_eV": -5.6, "upper_mark_eV": -3.1}}, "states_at_the_fermi_level_per_eV_per_atom": 0.27, "mean_states_per_eV_per_atom_in_ranges_from_the_fermi_level": {"−1.5 to 0 eV": 0.14, "−0.3 to 0 eV": 0.23, "0 to 0.3 eV": 0.3, "0 to 1.5 eV": 1.58}, "shares_at_the_fermi_level_percent": {"Cm 6d": 68, "Cm 5f": 17, "P 3p": 8, "S 3p": 2, "the rest": 4}, "states_at_the_fermi_level_per_eV_per_atom_of_its_element": {"Cm 6d": 0.36, "Cm 5f": 0.093, "P 3p": 0.065, "S 3p": 0.039}}, "structure": {"cell": {"a": 4.059, "b": 5.739, "c": 12.172}, "sites": [["Cm", "2a", 0, 0, 0], ["Cm", "4i", 0, 0, 0.3295], ["P", "4j", 0.5, 0, 0.166], ["S", "2d", 0.5, 0, 0.5]], "relaxed_in": "r²SCAN", "starting_structure": "a guess, made by putting other elements into another crystal's structure, with its cell estimated from like compounds, by learned potentials and a fit to DFT's volumes"}, "ground_state": {"method": "r²SCAN", "program": "our DFT code", "energy_above_hull_meV_per_atom": 0, "magnetic_order": "antiferromagnetic"}, "notes_on_the_results": {"notes": ["Part of Cm 6d lies far down, among the s bands, which pull its lower mark down to −10.6 eV, and can pull its centre too, which comes out at −3.92 eV, so neither is given as a value.", "Within 1.5 eV of the Fermi level the density of states, per eV and atom and averaged over about 0.1 eV, is highest (6.21) at the upper end of that range. Within 1.5 eV of the Fermi level it is lowest (0.056) at −1.10 eV.", "The remaining notes are on the crystal's structure and ground state.", "An estimate puts this formula's other structure higher. It rests on a stored DFT result in our DFT code's r²SCAN+rVV10, shifted by a fit to the scale of our DFT code's r²SCAN. Only the shift depends on a structure that a learned potential relaxed."]}, "run_times": {"this_property": ["Our DFT code, r²SCAN single point with density of states (12 atoms, 9×9×9 k-mesh, 17×17×17 k-mesh for the density of states, spin-polarised): 6.4 min on 16 vCPUs (Intel Xeon)."]}}